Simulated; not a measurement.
{"formula": "CrBrF6", "space_group": "P2_1", "property": "orbital make-up of the electronic states", "method": {"name": "r²SCAN+rVV10, with Löwdin's projections of the states", "program": "our DFT code", "known_error": "In our tests on 61 crystals, our DFT code and VASP agreed within 0.05 eV on a centre and 1 point on a share nine times in ten, but another choice of orbitals often changes a share by 10 to 60% of itself, and typically moves a centre by 0.1 eV, or by 0.3 for an early metal's d and 0.7 for a metal's p."}, "notes": ["Our DFT code projects the states on free atoms' orbitals, made orthogonal by Löwdin's method, and our own script averages over energy, so counts and shares are approximate.", "A shell's centre is the mean energy of the middle 80% of its filled states, over all its element's atoms, and its marks are the means around their 10% and 90% points. Its count includes its share of the bonds, so a formally empty shell has one too.", "What a shell has below the lowest energy that is counted, as in the 2s bands of N, O and F, is left out, so its count can be short.", "Energies are from the valence-band top, and states are counted down to −12 eV. A shell may have gaps between its marks, so its centre is a mean and needn't be a level. Weight in a distant band can pull a mark far out, and the centre too.", "The shares of the highest filled and the lowest empty state are means over any states that are degenerate with them. Those within 0.3 eV can differ, since a flatter band nearby can outweigh that state.", "The rest of the states lies in shells that aren't named, such as most elements' outer s, or in no orbital, as between the atoms. Most metals' empty p shells aren't projected on, so their neighbours' counts and shares take in part of that weight.", "These states are calculated without spin–orbit coupling, which would split Br 4p.", "The remaining notes are on the crystal's structure and ground state.", "Without a U, the gap in r²SCAN+rVV10 of a compound with moments on an open d shell can be several times too narrow.", "r²SCAN+rVV10 can choose the wrong magnetic order, or give one to a crystal that really has none."], "caution": "The crystal's structure or ground state is in some doubt; see the notes after the results.", "structure": {"cell": {"a": 4.646, "b": 4.622, "c": 10.786, "beta": 96.26}, "sites": [["Cr", "2a", 0.2325, 0, 0.4365], ["Br", "2a", 0.2382, 0.5394, 0.1845], ["F", "2a", -0.012, 0.2851, 0.6901], ["F", "2a", 0.1203, 0.809, 0.0739], ["F", "2a", 0.0656, 0.7819, 0.5624], ["F", "2a", 0.4249, 0.3572, 0.0735], ["F", "2a", 0.3968, 0.2001, 0.3083], ["F", "2a", 0.4653, 0.2194, 0.5608]], "relaxed_in": "r²SCAN+rVV10", "starting_structure": "a guess, made by putting other elements into another crystal's structure, and relaxing or resizing it with learned potentials"}, "values": {"filled_shells": {"Cr 3d": {"electrons_per_atom": 3.9, "centre_eV": -1.94, "lower_mark_eV": -5.7, "upper_mark_eV": -0.1}, "Br 4p": {"electrons_per_atom": 3.3, "centre_eV": -4.75, "lower_mark_eV": -7.8, "upper_mark_eV": -1.1}, "F 2p": {"electrons_per_atom": 5.5, "centre_eV": -4.2, "lower_mark_eV": -6.5, "upper_mark_eV": -2.6}}, "shares_within_0.3_eV_of_the_valence_band_top_percent": {"Cr 3d": 74, "F 2p": 22, "Br 4p": 1, "the rest": 3}, "shares_within_0.3_eV_of_the_conduction_band_bottom_percent": {"Br 4p": 46, "F 2p": 27, "Cr 3d": 19, "the rest": 8}, "shares_of_the_highest_filled_state_percent": {"Cr 3d": 70, "F 2p": 26, "Br 4p": 1, "the rest": 3}, "shares_of_the_lowest_empty_state_percent": {"Br 4p": 38, "Cr 3d": 30, "F 2p": 24, "the rest": 8}}, "ground_state": {"method": "r²SCAN+rVV10", "program": "our DFT code", "energy_above_hull_meV_per_atom": 20, "magnetic_order": "antiferromagnetic"}, "notes_on_the_results": {"notes": ["The remaining notes are on the crystal's structure and ground state.", "The crystal's relaxation moved far from the starting structure."]}, "run_times": {"this_property": ["Our DFT code, r²SCAN+rVV10 single point with density of states (16 atoms, 108 k-points, 864-point k-mesh for the density of states, spin-polarised): 5.5 min on 16 vCPUs (Intel Xeon)."]}}